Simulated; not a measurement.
{"material": "Fm-3m Na₂Te(111) on R-3m CaGa₂As₂(11-20)", "family": "junctions of semiconductors and insulators", "design": {"substrate": "CaGa2As2", "film": "Na2Te", "fit": 1}, "method": "One abrupt interface between two stoichiometric slabs in vacuum, at 0 K, with the film strained to the substrate. Indices are on the axes of each space group's standard setting. Each crystal was relaxed beforehand in r²SCAN+rVV10 in VASP. The learned potential PET-MAD ranked its faces and endings, and with D3 chose the arrangement, and but for magnetic metals and some other magnets set the film's thinning and inner displacements and each slab's far face, which DFT holds as they are. r²SCAN+rVV10 in our DFT code (PAW, 480 eV, dipole correction) relaxed up to 6 Å on each side of the interface, and the same atoms of each slab alone, for up to three pairs of endings. The values are those of the pair with the highest work of separation less the cost of its two cuts, which is the potential's less what the bare slabs gain in DFT. Band edges are those of the unstrained bulk crystals in HSE06, plus any spin–orbit shift from r²SCAN in VASP, lined up by the atoms' potentials in each slab's middle, and followed to the interface along any field there.", "check_against_measurements": {"summary": "The valence offsets were compared with published measurements on 103 pairs, whatever face was measured, and the conduction offsets on 40, many of them derived from measured gaps. They were 0.91 and 0.93 eV off (root mean square). Half of the valence offsets were within 0.38 eV, but 19 missed by over 1 eV, and the worst by 3.9 eV. Sorted afterwards, those with a face that is said to be made neutral by a partly filled plane, or with a warning of a field, did no better than predicting no change, and those with a gap of over 6 eV were about 1.2 eV off. The work and the dipole are unchecked. About a fifth of the library was added after this comparison: most of its magnets, ordered alloys and semimetals, every crystal of over 24 atoms, and those with Pr, Nd or a noble gas.", "properties": {"valence offset": {"bar": "missed, with a mean error in a change of 0.92 eV, against a bar of 0.35 and 1.76 for predicting no change", "least_change_taken_as_resolved": "0.95 eV"}, "conduction offset": {"bar": "missed, with a mean error in a change of 0.70 eV, against a bar of 0.35 and 1.42 for predicting no change", "least_change_taken_as_resolved": "0.95 eV"}}}, "known_limit": "Our DFT code often warns that a k-mesh, which is shifted off Γ, lacks the crystal's symmetry. For 107 bulk crystals with that warning, the HSE06 gaps were within 0.1 eV of VASP's. Its effect on the slabs is untested.", "warnings": ["Nothing tests how far the two crystals would react in time, or whether this interface could be grown. Other faces, endings or oxygen contents can give very different values."], "caution": "Some of these results are doubtful; see the notes after them.", "substrate": {"formula": "CaGa2As2", "space_group": "R-3m", "lattice_lengths_A": [3.976, 3.976, 24.89], "face": "(11-20)", "cells_in_the_ending": 1, "outer_planes_before_relaxing": "CaGa₂As₂, CaGa₂As₂ at 2.0 Å", "on_the_relaxed_bare_face": "each element's outermost atom lies at a depth of 0.0 Å for As, 0.2 Å for Ca and 0.5 Å for Ga", "hse06_gap_eV": 0.4, "r2scan_rvv10_gap_without_spin_orbit_coupling_eV": 0.18, "spin_orbit_coupling_included": true, "bare_ionisation_energy_eV": 3.33, "bare_electron_affinity_eV": 2.92}, "film": {"formula": "Na2Te", "space_group": "Fm-3m", "lattice_lengths_A": [7.223, 7.223, 7.223], "face": "(111)", "cells_in_the_ending": 1, "outer_planes_before_relaxing": "Na, Te at 1.0 Å, Na at 2.1 Å", "on_the_relaxed_bare_face": "each element's outermost atom lies at a depth of 0.0 Å for Na and 0.8 Å for Te", "note": "The lattice lengths are the unstrained crystal's, and the bare levels the strained film's.", "hse06_gap_eV": 2.72, "r2scan_rvv10_gap_without_spin_orbit_coupling_eV": 2.66, "spin_orbit_coupling_included": true, "bare_ionisation_energy_eV": 4.41, "bare_electron_affinity_eV": 1.69}, "fit": "5 cells of Na₂Te(111) on 2 of CaGa₂As₂(11-20), with [1-21] along [1-10-1], in 114.3 Å² and 195 atoms; the film is strained by +4.8% and −3.5% in the plane and −0.1% along its normal", "values": {"valence_offset_eV": -2.61, "conduction_offset_eV": -0.29, "work_of_separation_J_per_m2": 0.57, "shortest_distance_across_A": 2.76, "interface_dipole_eV": -1.52, "alignment": "staggered (type II), with the lower conduction edge in Na₂Te and the higher valence edge in CaGa₂As₂"}, "standard_errors": {"valence_offset_eV": 0.2, "conduction_offset_eV": 0.2, "interface_dipole_eV": 0.2}, "definitions": {"valence_offset_eV": "The film's valence edge less the substrate's.", "conduction_offset_eV": "The film's conduction edge less the substrate's.", "work_of_separation_J_per_m2": "The energy to part the interface into two relaxed slabs, with the film still strained.", "shortest_distance_across_A": "The shortest distance between an atom of the substrate and one of the film.", "interface_dipole_eV": "How far joining raises the film's levels against the substrate's, from where a common vacuum level puts them.", "standard_errors": "Rough allowances for tied endings, a field in a slab, charge in r²SCAN's bands or a semimetal's gap on the k-mesh. They aren't statistical, and leave out the method's own error."}, "search": ["the learned potential PET-MAD, with D3's dispersion, relaxed 32 placings, and has a work of separation of 0.68 J/m² for this one", "CaGa₂As₂ ends, before relaxing and in one cell of its face, in CaGa₂As₂, CaGa₂As₂ at 2.0 Å", "Na₂Te ends, before relaxing and in one cell of its face, in Na, Te at 1.0 Å, Na at 2.1 Å"], "other_endings": [], "bonding": "shortest distance across 2.76 Å (Na–As, the film's atom first); contacts within 1.17 times their covalent radii and 0.7 Å of both atoms' shortest: Na–As 7.0 per nm² at 2.76–3.05 Å, Te–Ga 1.8 per nm² at 2.88–2.92 Å, Na–Ga 6.1 per nm² at 3.17–3.35 Å, Te–Ca 2.6 per nm² at 3.24–3.43 Å, Na–Ca 2.6 per nm² at 3.43–3.76 Å", "structure": {"cell_A": [[2.296, 8.297, 0.0], [-13.774, 0.0, 0.0], [0.0, 0.0, 56.0]], "symbols": "Ca Ga Ga As As Ca Ga Ga As As Ca Ga Ga As As Ca Ga Ga As As Ca Ga Ga As As Ca Ga Ga As As Ca Ga Ga As As Ca Ga Ga As As Ca Ga Ga As As Ca Ga Ga As As Ca Ga Ga As As Ca Ga Ga As As Ca Ga Ga As As Ca Ga Ga As As Ca Ga Ga As As Ca Ga Ga As As Ca Ga Ga As As Ca Ga Ga As As Ca Ga Ga As As Ca Ga Ga As As Ca Ga Ga As As Ca Ga Ga As As Ca Ga Ga As As Ca Ga Ga As As Na Te Na Na Te Na Na Te Na Na Te Na Na Te Na Na Te Na Na Te Na Na Te Na Na Te Na Na Te Na Na Te Na Na Te Na Na Te Na Na Te Na Na Te Na Na Te Na Na Te Na Na Te Na Na Te Na Na Te Na Na Te Na Na Te Na Na Te Na Na Te Na Na Te Na", "substrate_atoms": 120, "positions_from_the_learned_potential_A": [[-3.45, 0.0, 7.09], [-12.25, 5.3, 7.34], [-6.11, 2.98, 7.35], [-1.24, 1.87, 6.88], [-3.36, 6.44, 6.87], [-4.59, 8.3, 8.88], [-2.36, 5.37, 8.9], [-2.23, 2.93, 8.91], [-4.58, 1.91, 8.98], [-0.0, 6.39, 8.96], [-1.15, 8.29, 10.98], [1.18, 5.38, 10.98], [-5.78, 2.93, 10.99], [-1.17, 1.9, 10.97], [-3.43, 6.39, 10.97], [-4.59, 8.3, 12.95], [-2.3, 5.36, 12.95], [-2.3, 2.94, 12.95], [-4.59, 1.92, 12.95], [0.0, 6.38, 12.95], [-1.15, 8.3, 14.94], [1.15, 5.36, 14.94], [-5.74, 2.94, 14.94], [-1.15, 1.92, 14.94], [-3.44, 6.38, 14.94], [-4.59, 8.3, 16.92], [-2.3, 5.36, 16.92], [-2.3, 2.94, 16.92], [-4.59, 1.92, 16.92], [0.0, 6.38, 16.92], [-1.15, 8.3, 18.91], [1.15, 5.36, 18.91], [-5.74, 2.94, 18.91], [-1.15, 1.92, 18.91], [-3.44, 6.38, 18.91], [-4.59, 8.3, 20.9], [-2.3, 5.36, 20.9], [-2.3, 2.94, 20.9], [-4.59, 1.92, 20.9], [0.0, 6.38, 20.9], [-1.15, 8.3, 22.89], [1.15, 5.36, 22.89], [-5.74, 2.94, 22.89], [-1.15, 1.92, 22.89], [-3.44, 6.38, 22.89], [-6.9, 0.0, 24.93], [-2.28, 5.35, 24.86], [-2.3, 2.91, 24.91], [-4.61, 1.91, 24.83], [-0.0, 6.38, 24.8], [-3.48, 0.03, 26.84], [1.12, 5.33, 26.73], [-5.72, 2.92, 26.86], [-1.12, 1.9, 26.94], [-3.44, 6.31, 26.88], [-4.49, 8.17, 29.01], [-2.04, 5.16, 28.61], [-2.5, 2.73, 28.94], [-4.7, 1.8, 28.8], [0.0, 6.42, 28.62], [-10.33, 0.0, 7.09], [-5.36, 5.3, 7.34], [0.77, 2.98, 7.35], [-8.13, 1.87, 6.88], [-10.24, 6.44, 6.87], [2.29, 8.3, 8.88], [-9.24, 5.37, 8.9], [-9.12, 2.93, 8.91], [-11.47, 1.91, 8.98], [-6.89, 6.39, 8.96], [-8.04, 8.29, 10.98], [-5.7, 5.38, 10.98], [-12.67, 2.93, 10.99], [-8.05, 1.9, 10.97], [-10.31, 6.39, 10.97], [-11.48, 8.3, 12.95], [-9.18, 5.36, 12.95], [-9.18, 2.94, 12.95], [-11.48, 1.92, 12.95], [-6.89, 6.38, 12.95], [-8.03, 8.3, 14.94], [-5.74, 5.36, 14.94], [-12.63, 2.94, 14.94], [-8.03, 1.92, 14.94], [-10.33, 6.38, 14.94], [-11.48, 8.3, 16.92], [-9.18, 5.36, 16.92], [-9.18, 2.94, 16.92], [-11.48, 1.92, 16.92], [-6.89, 6.38, 16.92], [-8.03, 8.3, 18.91], [-5.74, 5.36, 18.91], [-12.63, 2.94, 18.91], [-8.03, 1.92, 18.91], [-10.33, 6.38, 18.91], [-11.48, 8.3, 20.9], [-9.18, 5.36, 20.9], [-9.18, 2.94, 20.9], [-11.48, 1.92, 20.9], [-6.89, 6.38, 20.9], [-8.03, 8.3, 22.89], [-5.74, 5.36, 22.89], [-12.63, 2.94, 22.89], [-8.03, 1.92, 22.89], [-10.33, 6.38, 22.89], [-0.0, 0.01, 24.9], [-9.17, 5.38, 24.9], [-9.18, 2.92, 24.93], [-11.47, 1.89, 24.84], [-6.89, 6.4, 24.83], [-10.33, 0.03, 26.9], [-5.78, 5.36, 26.81], [-12.56, 2.9, 26.87], [-8.03, 1.93, 26.97], [-10.37, 6.43, 26.89], [2.24, 8.27, 28.99], [-9.0, 5.49, 28.8], [-9.28, 3.02, 28.89], [-11.5, 1.9, 28.91], [-6.81, 6.45, 28.77], [-8.6, 0.26, 49.13], [-5.68, 0.77, 48.27], [-4.13, 6.28, 47.17], [-5.69, 0.81, 45.11], [-4.14, 6.29, 44.06], [-8.57, 0.18, 43.02], [-4.15, 6.33, 40.94], [-8.58, 0.21, 39.9], [-5.67, 0.73, 38.86], [-8.59, 0.25, 36.78], [-5.68, 0.76, 35.73], [-4.1, 6.28, 34.74], [-5.49, 0.97, 32.44], [-3.98, 6.39, 31.61], [-9.78, 0.3, 30.62], [0.13, 1.92, 49.13], [-10.73, 2.43, 48.27], [-9.18, 7.94, 47.17], [-10.74, 2.47, 45.11], [-9.2, 7.95, 44.06], [0.15, 1.84, 43.02], [-9.2, 7.99, 40.94], [0.14, 1.87, 39.9], [-10.72, 2.39, 38.86], [0.13, 1.91, 36.78], [-10.73, 2.42, 35.73], [-9.15, 7.88, 34.74], [-10.3, 4.07, 32.94], [-9.7, 6.82, 31.38], [-12.76, 1.76, 31.7], [-9.97, 5.24, 49.13], [-7.05, 5.75, 48.27], [-7.81, 2.96, 47.17], [-7.07, 5.78, 45.11], [-7.82, 2.98, 44.06], [-9.95, 5.15, 43.02], [-7.83, 3.01, 40.94], [-9.96, 5.19, 39.9], [-7.04, 5.71, 38.86], [-9.97, 5.22, 36.78], [-7.05, 5.74, 35.73], [-7.78, 2.8, 34.76], [-6.97, 5.62, 32.48], [-7.97, 2.57, 31.41], [-11.89, 4.62, 29.73], [-4.92, 3.58, 49.13], [-2.0, 4.09, 48.27], [-2.76, 1.3, 47.17], [-2.02, 4.12, 45.11], [-2.77, 1.32, 44.06], [-4.9, 3.5, 43.02], [-2.78, 1.35, 40.94], [-4.91, 3.53, 39.9], [-1.99, 4.05, 38.86], [-4.92, 3.56, 36.78], [-2.0, 4.08, 35.73], [-2.69, 1.29, 34.8], [-2.25, 4.06, 32.67], [-2.02, 1.31, 31.37], [-5.53, 4.2, 29.96], [-1.25, 6.9, 49.13], [1.67, 7.41, 48.27], [0.92, 4.62, 47.17], [1.65, 7.44, 45.11], [0.91, 4.64, 44.06], [-1.23, 6.81, 43.02], [0.9, 4.67, 40.94], [-1.24, 6.85, 39.9], [1.68, 7.37, 38.86], [-1.25, 6.88, 36.78], [1.67, 7.4, 35.73], [0.86, 4.56, 35.18], [1.54, 7.24, 32.83], [0.59, 4.57, 32.31], [-1.05, 6.85, 31.14]], "relaxed_positions_A": [[-3.45, 0.0, 7.09], [-12.25, 5.3, 7.34], [-6.11, 2.98, 7.35], [-1.24, 1.87, 6.88], [-3.36, 6.44, 6.87], [-4.59, 8.3, 8.88], [-2.36, 5.37, 8.9], [-2.23, 2.93, 8.91], [-4.58, 1.91, 8.98], [-0.0, 6.39, 8.96], [-1.15, 8.29, 10.98], [1.18, 5.38, 10.98], [-5.78, 2.93, 10.99], [-1.17, 1.9, 10.97], [-3.43, 6.39, 10.97], [-4.59, 8.3, 12.95], [-2.3, 5.36, 12.95], [-2.3, 2.94, 12.95], [-4.59, 1.92, 12.95], [0.0, 6.38, 12.95], [-1.15, 8.3, 14.94], [1.15, 5.36, 14.94], [-5.74, 2.94, 14.94], [-1.15, 1.92, 14.94], [-3.44, 6.38, 14.94], [-4.59, 8.3, 16.92], [-2.3, 5.36, 16.92], [-2.3, 2.94, 16.92], [-4.59, 1.92, 16.92], [0.0, 6.38, 16.92], [-1.15, 8.3, 18.91], [1.15, 5.36, 18.91], [-5.74, 2.94, 18.91], [-1.15, 1.92, 18.91], [-3.44, 6.38, 18.91], [-4.59, 8.3, 20.9], [-2.3, 5.36, 20.9], [-2.3, 2.94, 20.9], [-4.59, 1.92, 20.9], [0.0, 6.38, 20.9], [-1.15, 8.3, 22.89], [1.15, 5.36, 22.89], [-5.74, 2.94, 22.89], [-1.15, 1.92, 22.89], [-3.44, 6.38, 22.89], [-6.89, -0.0, 24.9], [-2.27, 5.34, 24.84], [-2.31, 2.91, 24.9], [-4.61, 1.91, 24.86], [-0.0, 6.39, 24.81], [-3.47, 0.03, 26.85], [1.13, 5.33, 26.73], [-5.72, 2.9, 26.89], [-1.12, 1.92, 26.95], [-3.43, 6.27, 26.89], [-4.5, 8.13, 28.94], [-2.01, 5.1, 28.56], [-2.52, 2.71, 28.95], [-4.71, 1.77, 28.85], [0.01, 6.4, 28.64], [-10.33, 0.0, 7.09], [-5.36, 5.3, 7.34], [0.77, 2.98, 7.35], [-8.13, 1.87, 6.88], [-10.24, 6.44, 6.87], [2.29, 8.3, 8.88], [-9.24, 5.37, 8.9], [-9.12, 2.93, 8.91], [-11.47, 1.91, 8.98], [-6.89, 6.39, 8.96], [-8.04, 8.29, 10.98], [-5.7, 5.38, 10.98], [-12.67, 2.93, 10.99], [-8.05, 1.9, 10.97], [-10.31, 6.39, 10.97], [-11.48, 8.3, 12.95], [-9.18, 5.36, 12.95], [-9.18, 2.94, 12.95], [-11.48, 1.92, 12.95], [-6.89, 6.38, 12.95], [-8.03, 8.3, 14.94], [-5.74, 5.36, 14.94], [-12.63, 2.94, 14.94], [-8.03, 1.92, 14.94], [-10.33, 6.38, 14.94], [-11.48, 8.3, 16.92], [-9.18, 5.36, 16.92], [-9.18, 2.94, 16.92], [-11.48, 1.92, 16.92], [-6.89, 6.38, 16.92], [-8.03, 8.3, 18.91], [-5.74, 5.36, 18.91], [-12.63, 2.94, 18.91], [-8.03, 1.92, 18.91], [-10.33, 6.38, 18.91], [-11.48, 8.3, 20.9], [-9.18, 5.36, 20.9], [-9.18, 2.94, 20.9], [-11.48, 1.92, 20.9], [-6.89, 6.38, 20.9], [-8.03, 8.3, 22.89], [-5.74, 5.36, 22.89], [-12.63, 2.94, 22.89], [-8.03, 1.92, 22.89], [-10.33, 6.38, 22.89], [-0.0, 0.02, 24.88], [-9.17, 5.37, 24.89], [-9.19, 2.92, 24.92], [-11.47, 1.89, 24.86], [-6.88, 6.4, 24.85], [-10.34, 0.02, 26.91], [-5.78, 5.34, 26.82], [-12.56, 2.9, 26.88], [-8.03, 1.93, 26.97], [-10.37, 6.43, 26.89], [2.23, 8.27, 28.98], [-8.99, 5.46, 28.74], [-9.3, 3.02, 28.86], [-11.51, 1.9, 28.92], [-6.82, 6.43, 28.81], [-8.59, 0.27, 49.23], [-5.67, 0.79, 48.37], [-4.13, 6.29, 47.27], [-5.69, 0.82, 45.21], [-4.14, 6.31, 44.16], [-8.57, 0.19, 43.12], [-4.15, 6.34, 41.04], [-8.58, 0.22, 40.0], [-5.66, 0.74, 38.96], [-8.59, 0.26, 36.88], [-5.67, 0.78, 35.83], [-4.12, 6.33, 34.75], [-5.41, 1.05, 32.22], [-3.99, 6.41, 31.64], [-9.76, 0.31, 30.64], [0.13, 1.93, 49.23], [-10.72, 2.45, 48.37], [-9.18, 7.95, 47.27], [-10.74, 2.48, 45.21], [-9.19, 7.97, 44.16], [0.15, 1.85, 43.12], [-9.2, 8.0, 41.04], [0.14, 1.88, 40.0], [-10.71, 2.4, 38.96], [0.14, 1.92, 36.88], [-10.72, 2.44, 35.83], [-9.14, 7.9, 34.69], [-10.29, 4.1, 32.94], [-9.7, 6.85, 31.42], [-12.77, 1.76, 31.7], [-9.97, 5.25, 49.23], [-7.05, 5.76, 48.37], [-7.8, 2.97, 47.27], [-7.07, 5.8, 45.21], [-7.81, 2.99, 44.16], [-9.95, 5.17, 43.12], [-7.82, 3.02, 41.04], [-9.96, 5.2, 40.0], [-7.04, 5.72, 38.96], [-9.97, 5.24, 36.88], [-7.05, 5.75, 35.83], [-7.76, 2.81, 34.76], [-6.99, 5.63, 32.41], [-7.98, 2.61, 31.44], [-11.88, 4.62, 29.76], [-4.92, 3.59, 49.23], [-2.0, 4.1, 48.37], [-2.75, 1.31, 47.27], [-2.02, 4.14, 45.21], [-2.76, 1.33, 44.16], [-4.9, 3.51, 43.12], [-2.77, 1.37, 41.04], [-4.91, 3.54, 40.0], [-1.99, 4.06, 38.96], [-4.92, 3.58, 36.88], [-2.0, 4.09, 35.83], [-2.69, 1.29, 34.8], [-2.27, 4.07, 32.7], [-2.06, 1.31, 31.42], [-5.48, 4.2, 29.96], [-1.25, 6.91, 49.23], [1.68, 7.42, 48.37], [0.92, 4.63, 47.27], [1.66, 7.46, 45.21], [0.91, 4.65, 44.16], [-1.22, 6.83, 43.12], [0.9, 4.68, 41.04], [-1.23, 6.86, 40.0], [1.68, 7.38, 38.96], [-1.24, 6.9, 36.88], [1.68, 7.41, 35.83], [0.87, 4.57, 35.23], [1.55, 7.25, 32.89], [0.59, 4.55, 32.37], [-1.06, 6.82, 31.16]], "largest_force_eV_per_A": 0.039}, "notes_on_the_results": {"warnings": ["In r²SCAN's narrower gaps the two crystals' bands overlap, so charge that passes between them may make the offsets too small.", "The joined cell has rearranged, moving an atom of Na in Na₂Te by 2.2 Å, and another search could end elsewhere."]}, "run_times": ["structure search with the learned potential PET-MAD and D3 (195 atoms): 354 s on 16 vCPUs (AMD EPYC).", "r²SCAN+rVV10 potentials and edges of a bulk crystal in our DFT code, 2 runs (3 to 5 atoms): 5 to 6 s each on 16 vCPUs (AMD EPYC).", "HSE06 band edges of a bulk crystal in our DFT code, 2 runs (3 to 5 atoms): 6 to 18 s each on 16 vCPUs (AMD EPYC).", "r²SCAN+rVV10 relaxation of a slab in our DFT code, 3 runs (75 to 195 atoms): 71 to 1,154 s each on 16 vCPUs (Intel Xeon).", "r²SCAN+rVV10 single point of a slab in our DFT code, 3 runs (75 to 195 atoms): 40 to 903 s each on 16 vCPUs (AMD EPYC, Intel Xeon)."]}